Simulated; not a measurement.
{"property": "wetting of a surface by a metal: the energies of its first pseudomorphic layers", "metal": "Au", "substrate": "Al(110)", "series": ["Whole layers on Al(110), by the metal", "Whole layers of Au, by the substrate"], "slab": "The slab was cut from the bulk crystal, and its lowest 3 atoms are held. Its cell has 11 atoms.", "method": "Plane-wave PAW DFT, with a dipole correction, a 17×12 k-mesh shifted off Γ and 0.15 eV of Gaussian smearing, from which the energies are extrapolated to none. r²SCAN+rVV10 (cutoff 450 eV) chose the structures. PBEsol (420 eV), rev-vdW-DF2 (420 eV) and RPBE (420 eV) relaxed those again wherever they give a value, with no wider search. Each of these has its own lattice constant. In the DFT code each final energy had a search for lower electronic states with collinear spins, which doesn't try every magnetic order. There is no spin–orbit, zero-point or thermal term, and no vibrations were calculated. The free atom is in each method's lowest state, which needn't be the real atom's.", "search": "Each layer has one atom in the face's smallest cell. It was relaxed from each deep hollow of the best stack so far. The stacks of two and three were also built whole on the clean slab, with each layer in either of its two deepest places, and relaxed. Each method then relaxed the best again from a shifted start with no symmetry, while the other places may be saddles. The buried layer began as the first, with its atom and the substrate's top one swapped. The face's smallest cell allows nothing with a longer period, such as a slightly denser or looser layer, a dislocation, a ripple, or an alloy or antiferromagnetic order within a layer, any of which could lie lower. The clean face is unreconstructed too, which favours wetting where the real one reconstructs.", "definitions": "A layer's energy is the best stack's with it less the best without it, for each atom, over the unstrained bulk metal. If the first is negative, a whole layer is lower than large islands on this bare surface, so the metal wets it in equilibrium. If it's positive, this pseudomorphic layer alone doesn't wet.", "known_errors": "This method missed our own mark against measurements. In r²SCAN+rVV10 the first layer's sign gave the observed growth in 29 of 35 pairs, and wrongly said 'wets' in 1 and 'does not wet' in 5, while guessing that metals alone are wetted gets 29. Most of the latter misses are cobalt's. Real growth needn't be in equilibrium, and no nitride or carbide was among those pairs. On twelve of their own faces, metals' layers, which should be zero, were within 0.04 eV of it (about 1% of their cohesive energies). The smallest cell can hold a layer that isn't stable. ", "layers'_energies_over_the_bulk_metal_eV": {"layer 1": {"r²SCAN+rVV10": -0.64, "PBEsol": -0.79, "rev-vdW-DF2": -0.7, "RPBE": -0.84}, "layer 2": {"r²SCAN+rVV10": 0.25, "PBEsol": 0.19, "rev-vdW-DF2": 0.18, "RPBE": 0.13}, "layer 3": {"r²SCAN+rVV10": 0.02, "PBEsol": 0.02, "rev-vdW-DF2": 0.02, "RPBE": 0.02}}, "agreement_on_the_sign": {"layer 1": "all 4 methods agree", "layer 2": "all 4 methods agree", "layer 3": "too close to tell, as a value is within 0.04 eV of zero"}, "first_layer's_change_of_the_surface_energy_J_per_m2": {"r²SCAN+rVV10": -0.92, "PBEsol": -1.11, "rev-vdW-DF2": -0.97, "RPBE": -1.15}, "first_layer's_binding_against_free_atoms_eV": {"r²SCAN+rVV10": 4.46, "PBEsol": 4.52, "rev-vdW-DF2": 4.07, "RPBE": 3.3}, "first_layer_buried_under_the_substrate's_top_layer_over_lying_on_it_eV": {"r²SCAN+rVV10": 0.16, "PBEsol": 0.17, "rev-vdW-DF2": 0.15, "RPBE": 0.29}, "free_atom's_unpaired_electrons": {"r²SCAN+rVV10": 1.0, "PBEsol": 1.0, "rev-vdW-DF2": 1.0, "RPBE": 1.0}, "bulk_metal_cohesive_energy_eV": {"r²SCAN+rVV10": 3.82, "PBEsol": 3.73, "rev-vdW-DF2": 3.37, "RPBE": 2.46}, "in_r²SCAN+rVV10": {"surface_cell_ang": [[2.821, 0.0], [0.0, 3.99]], "bulk_metal": "fcc, with a = 4.101 Å", "principal_strains_of_the_layers_percent": {"against its own fcc (110)": [-2.7, -2.7]}, "clean_slab": {"work_function_eV": 4.1}, "with 1 layer": {"neighbours_beneath_from_the_first_layer_up": ["5 Al at 2.63 Å, and straight above Al at a depth of 2.63 Å"], "Hirshfeld_moments_from_the_first_layer_up_muB": [0.0], "top_layer's_d_band_centre_within_-10_to_8_eV_of_the_Fermi_level_eV": -5.0, "work_function_eV": 4.79, "atoms_ang": ["Al 0.000 0.000 2.000", "Al 1.410 1.995 3.410", "Al 0.000 0.000 4.821", "Al 1.410 1.995 6.213", "Al 0.000 0.000 7.644", "Al 1.410 1.995 9.070", "Al 0.000 0.000 10.500", "Al 1.410 1.995 11.879", "Al 0.000 0.000 13.341", "Al 1.410 1.995 14.637", "Al 0.000 0.000 16.293", "Au 1.410 1.995 17.264"]}, "with 2 layers": {"neighbours_beneath_from_the_first_layer_up": ["1 Al at 2.67 Å and 4 Al at 2.70 Å, and straight above Al at a depth of 2.67 Å", "1 Al at 2.67 Å and 4 Au at 2.87 Å, and straight above Al at a depth of 2.67 Å"], "Hirshfeld_moments_from_the_first_layer_up_muB": [0.0, 0.0], "top_layer's_d_band_centre_within_-10_to_8_eV_of_the_Fermi_level_eV": -4.0, "work_function_eV": 4.62, "atoms_ang": ["Al 0.000 0.000 2.000", "Al 1.410 1.995 3.410", "Al 0.000 0.000 4.821", "Al 1.410 1.995 6.217", "Al 0.000 0.000 7.646", "Al 1.410 1.995 9.062", "Al 0.000 0.000 10.480", "Al 1.410 1.995 11.873", "Al 0.000 0.000 13.329", "Al 1.410 1.995 14.660", "Al 0.000 0.000 16.172", "Au 1.410 1.994 17.330", "Au 2.821 3.989 18.845"]}, "with 3 layers": {"neighbours_beneath_from_the_first_layer_up": ["1 Al at 2.64 Å and 4 Al at 2.67 Å, and straight above Al at a depth of 2.64 Å", "1 Al at 2.79 Å and 4 Au at 2.98 Å, and straight above Al at a depth of 2.79 Å", "4 Au at 2.81 Å and 1 Au at 3.10 Å, and straight above Au at a depth of 3.10 Å"], "Hirshfeld_moments_from_the_first_layer_up_muB": [0.0, 0.0, 0.0], "top_layer's_d_band_centre_within_-10_to_8_eV_of_the_Fermi_level_eV": -3.49, "work_function_eV": 5.17, "atoms_ang": ["Al 0.000 0.000 2.000", "Al 1.410 1.995 3.410", "Al 0.000 0.000 4.821", "Al 1.410 1.994 6.224", "Al 0.000 -0.001 7.658", "Al 1.410 1.994 9.081", "Al 0.000 -0.002 10.503", "Al 1.410 1.993 11.894", "Al 0.000 -0.002 13.367", "Al 1.410 1.992 14.688", "Al 0.000 -0.003 16.246", "Au 1.410 1.991 17.327", "Au 2.821 3.985 19.035", "Au 4.232 5.980 20.423"]}, "with the buried layer": {"top_atoms_ang": ["Al 0.000 0.000 13.302", "Al 1.410 1.995 14.726", "Au 0.000 0.000 16.233", "Al 1.410 1.995 17.548"]}}, "run_times": ["r²SCAN+rVV10 relaxation of a bulk metal in the DFT code, 2 runs (1 atoms): 7 to 8 s each on 8 vCPUs (AMD EPYC).", "r²SCAN+rVV10 relaxation of a clean slab (11 atoms): 31 s on 16 vCPUs (AMD EPYC).", "r²SCAN+rVV10 relaxation of whole layers, with the search for lower states, in the DFT code, 18 runs (12 to 14 atoms): 63 to 421 s each on 8 vCPUs (AMD EPYC, Intel Xeon).", "r²SCAN+rVV10 relaxation of whole layers from a shifted start, with no symmetry, in the DFT code, 6 runs (12 to 14 atoms): 35 to 90 s each on 8 vCPUs (AMD EPYC).", "PBEsol relaxation of a bulk metal in the DFT code, 2 runs (1 atoms): 5 to 7 s each on 8 vCPUs (AMD EPYC).", "PBEsol relaxation of a clean slab (11 atoms): 8 s on 16 vCPUs (AMD EPYC).", "PBEsol relaxation of whole layers, with the search for lower states, in the DFT code, 4 runs (12 to 14 atoms): 33 to 125 s each on 8 vCPUs (AMD EPYC).", "PBEsol relaxation of whole layers from a shifted start, with no symmetry, in the DFT code, 4 runs (12 to 14 atoms): 23 to 54 s each on 8 vCPUs (AMD EPYC).", "rev-vdW-DF2 relaxation of a bulk metal in the DFT code, 2 runs (1 atoms): 6 to 7 s each on 8 vCPUs (AMD EPYC).", "rev-vdW-DF2 relaxation of a clean slab (11 atoms): 10 s on 16 vCPUs (AMD EPYC).", "rev-vdW-DF2 relaxation of whole layers, with the search for lower states, in the DFT code, 4 runs (12 to 14 atoms): 45 to 89 s each on 8 vCPUs (AMD EPYC, Intel Xeon).", "rev-vdW-DF2 relaxation of whole layers from a shifted start, with no symmetry, in the DFT code, 4 runs (12 to 14 atoms): 29 to 50 s each on 8 vCPUs (AMD EPYC).", "RPBE relaxation of a bulk metal in the DFT code, 2 runs (1 atoms): 6 to 7 s each on 8 vCPUs (AMD EPYC).", "RPBE relaxation of a clean slab (11 atoms): 8 s on 16 vCPUs (AMD EPYC).", "RPBE relaxation of whole layers, with the search for lower states, in the DFT code, 4 runs (12 to 14 atoms): 35 to 69 s each on 8 vCPUs (AMD EPYC).", "RPBE relaxation of whole layers from a shifted start, with no symmetry, in the DFT code, 4 runs (12 to 14 atoms): 23 to 61 s each on 8 vCPUs (AMD EPYC).", "r²SCAN+rVV10 single point of a clean slab, with the search for lower states, in the DFT code (11 atoms): 29 s on 16 vCPUs (AMD EPYC).", "r²SCAN+rVV10 states of a free atom in the DFT code (1 atoms): 21 s on 8 vCPUs (AMD EPYC).", "PBEsol single point of a clean slab, with the search for lower states, in the DFT code (11 atoms): 23 s on 16 vCPUs (AMD EPYC).", "PBEsol states of a free atom in the DFT code (1 atoms): 10 s on 8 vCPUs (AMD EPYC).", "rev-vdW-DF2 single point of a clean slab, with the search for lower states, in the DFT code (11 atoms): 26 s on 16 vCPUs (AMD EPYC).", "rev-vdW-DF2 states of a free atom in the DFT code (1 atoms): 17 s on 8 vCPUs (AMD EPYC).", "RPBE single point of a clean slab, with the search for lower states, in the DFT code (11 atoms): 24 s on 16 vCPUs (AMD EPYC).", "RPBE states of a free atom in the DFT code (1 atoms): 9 s on 8 vCPUs (AMD EPYC)."]}